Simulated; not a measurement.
{"property": "ideal shear strength", "host": "Co", "host_structure": "hcp", "load": "shear on (0 0 0 1) along [1 -1 0 0]", "series": ["Ideal strengths of hcp Co", "The ideal strength of hcp crystals in shear on (0 0 0 1) along [1 -1 0 0]"], "definition": "The crystal's (0 0 0 1) planes, whose normal is z, are sheared evenly towards [1 -1 0 0], which is x, with its atoms and the other five stresses relaxed. The ideal strength is the first peak of the true stress against the engineering strain, along a path that keeps the cell's periodicity and the symmetry that the load leaves. It is an upper bound for a crystal with no defects, and real ones usually fail far below it.", "method": "PBEsol, r²SCAN and RPBE each relaxed the crystal and followed its own path, in VASP 6.6.1 (a patched build), in a cell of 2 atoms with 17,496 k-points and Methfessel–Paxton smearing of 0.16 eV. All values are from plane waves to 600 eV and the PAW dataset Co_sv_GW. Stresses were corrected for the basis's Pulay stress. An optimiser of ours relaxed whatever the load's symmetry leaves free, until what was left should change the stress by about 1% or 0.02 GPa, though a point, even the peak, can be some 6% high where the crystal is about to give way. The highest point was then nudged, within that symmetry, and relaxed again more tightly. A fall of under 2% or 0.12 GPa isn't counted as a peak. The peak is the highest calculated point, so its strain can be off by half a step, and its stress can be about 2% low. The runs had collinear spin, from a ferromagnetic start. PBEsol's path was tested near its highest stress, and further back if it was unstable there. The test took the phonons by finite displacements (Phonopy), at the 8 wavevectors of a supercell of 16 atoms with 500 k-points, and long waves in every direction from the elastic constants under that stress. It misses instabilities at other wavevectors, and any that has healed by that strain. Wavevectors are in the conventional cell's reciprocal vectors. There is no spin–orbit coupling, zero-point motion or temperature.", "known_errors": "On the cases calculated so far, the main method missed its check against published measurements, most of them taken from abstracts or at second hand: a crystal's lowest limit in shear differed from the stress at an indenter's first pop-in by 38% (1.9 GPa) at the median of 22 crystals, and was the higher in 12, and the order was right in 83% of the pairs whose measurements differ by over 30%. In a sample of cases, a finer k-mesh with less smearing moved most peaks by under 1%, but several metals' by up to 7%. Where a curve pauses, the mesh can also decide whether that pause counts as the first peak, and so change the value severalfold. Single points in a second code, our DFT code, on the same structures gave most peak stresses within 2%, and all over 1 GPa within 6%. A metal's first slope is less certain than its peak. r²SCAN overstates ferromagnetic metals' moments, so PBEsol is the main method here.", "doubts": ["r²SCAN wrongly puts hcp Co 33 meV an atom above fcc, and in it the basal planes gain about 4 meV an atom by pairing up, even with no load. Where the load's symmetry allows, its path falls into that form, so an early peak of its own is probably the functional's fault."], "peak_stress_GPa": {"PBEsol": 7.86, "r2SCAN": 3.77, "RPBE": 5.45}, "agreement": "The methods span 4.09 GPa, or 72% of their mean size.", "strain_at_the_peak_percent": {"PBEsol": 9.4, "r2SCAN": 8.8, "RPBE": 8.8}, "how_the_path_ends": {"PBEsol, r2SCAN and RPBE": "The stress passes through a smooth peak."}, "earlier_instability": "In PBEsol no tested phonon or long wave is clearly unstable at a strain of 8.8%, where the stress is 100% of its highest.", "peak_stress_over_modulus_under_this_load_PBEsol": 0.07, "unstrained_crystal": {"space_group": "P6_3/mmc (194)", "conventional_cell_to_which_the_indices_refer": {"PBEsol": {"a_ang": 2.457, "c_ang": 3.969, "gamma": 120.0}, "r2SCAN": {"a_ang": 2.469, "c_ang": 4.014, "gamma": 120.0}, "RPBE": {"a_ang": 2.516, "c_ang": 4.071, "gamma": 120.0}}, "modulus_under_this_load_from_the_elastic_constants_PBEsol_GPa": 113, "the_same_from_a_parabola_through_the_path's_first_three_points_PBEsol_GPa": 115, "structure_PBEsol": {"cell_ang": [[2.128, 1.229, 0.0], [-2.128, 1.229, 0.0], [0.0, 0.0, 3.969]], "atoms_ang": ["Co -0.709 1.229 0.992", "Co 0.709 1.229 2.977"]}}, "path_PBEsol": {"columns": ["strain_percent", "stress_GPa", "energy_meV_per_atom", "volume_change_percent", "strain_along_z_percent", "the_Co–Co_bond_that_stretches_most_ang", "moment_muB_per_cell"], "rows": ["0.0 | 0.0 | 0.0 | 0.0 | 0.0 | 2.439 | 3.14", "1.4 | 1.58 | 0.7 | 0.0 | 0.0 | 2.457 | 3.14", "3.5 | 3.86 | 4.4 | 0.1 | 0.1 | 2.486 | 3.15", "7.0 | 6.99 | 17.0 | 0.3 | 0.3 | 2.552 | 3.15", "8.8 | 7.82 | 25.5 | 0.4 | 0.5 | 2.6 | 3.16", "9.4 | 7.86 | 28.6 | 0.5 | 0.5 | 2.62 | 3.17", "10.5 | 7.67 | 34.5 | 0.6 | 0.6 | 2.661 | 3.18", "14.0 | 4.11 | 48.9 | 1.0 | 0.6 | 2.801 | 3.22"]}, "tests_of_stability_PBEsol": {"columns": ["strain_percent", "lowest_phonon", "stiffness_of_the_softest_long_wave_GPa"], "rows": ["8.8 | 1.66 THz at q = (0, 0, 0.5) | 30.6"]}, "path_r2SCAN_strain_percent_and_stress_GPa": "0.0 0.0; 1.4 1.29; 2.4 1.55; 3.5 2.12; 5.2 2.93; 6.1 3.27; 7.0 3.54; 7.9 3.71; 8.8 3.77; 9.2 3.76; 9.6 3.61", "path_RPBE_strain_percent_and_stress_GPa": "0.0 0.0; 1.4 1.27; 3.5 3.09; 5.2 4.42; 6.1 4.93; 7.0 5.3; 8.8 5.45; 9.6 5.34; 10.5 4.97", "at_the_highest_stress_PBEsol": {"space_group": "C2/m (12)", "stresses_xx_yy_zz_yz_xz_xy_GPa_tension_positive": [0.01, 0.01, 0.01, 0.0, 7.86, 0.0], "bonds_in_the_cell_with_their_lengths_unstrained_and_here_ang": ["1 Co–Co: 2.44 to 2.62", "2 Co–Co: 2.44 to 2.47", "2 Co–Co: 2.46 to 2.48", "4 Co–Co: 2.46 to 2.45", "2 Co–Co: 2.44 to 2.40", "1 Co–Co: 2.44 to 2.37"], "structure": {"cell_ang": [[2.11, 1.238, 0.0], [-2.11, 1.238, 0.0], [0.371, 0.0, 3.99]], "atoms_ang": ["Co -0.654 1.238 0.989", "Co 1.025 1.238 3.001"]}}, "run_times": ["PBEsol relaxation of the crystal, in VASP (2 atoms): 621 s on 16 vCPUs (AMD EPYC).", "PBEsol relaxations along the path, in VASP, 7 runs (2 atoms): 1,553 to 5,989 s each on 16 vCPUs (AMD EPYC, Intel Xeon).", "PBEsol phonons and stiffness of the unstrained crystal, in VASP (36 atoms): 15,939 s on 32 vCPUs (Intel Xeon).", "PBEsol phonons and stiffness of the strained crystal, in VASP (16 atoms): 18,335 s on 32 vCPUs (AMD EPYC).", "r²SCAN relaxation of the crystal, in VASP (2 atoms): 538 s on 16 vCPUs (AMD EPYC).", "r²SCAN relaxations along the path, in VASP, 12 runs (2 atoms): 2,033 to 11,187 s each on 16 vCPUs (AMD EPYC, Intel Xeon).", "RPBE relaxation of the crystal, in VASP (2 atoms): 219 s on 16 vCPUs (AMD EPYC).", "RPBE relaxations along the path, in VASP, 9 runs (2 atoms): 1,472 to 5,022 s each on 16 vCPUs (AMD EPYC, Intel Xeon)."]}